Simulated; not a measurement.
{"series": "Pairs of S on a site of O with a defect on a site of Zn in wurtzite ZnO, at the charge -1", "what_changes": "the partner", "about": "These values are gathered from the members' own records, and the series may have further members that aren't given here. A pair of members is compared in the methods that have both. The methods disagree on it if two put it in opposite orders, each by more than any stated margin, and it's otherwise too close to tell if one is within that margin. Signs are counted likewise. A percentage is null where the mean size is within the margin. Agreement between methods doesn't show that they're right.", "quantities": [{"quantity": "the relaxation volume with the Fermi level tied to the valence band's edge, in Å³", "methods_and_checks": ["Plane-wave PAW DFT, from supercells' stresses, with each method on its own lattice. Against measurements, and as a share of their mean size, HSE06 missed the volumes of 12 dopants in Si, Ge, GaAs and diamond by 20% on average, the pressure shifts of 16 levels in Si, Ge, GaAs and InP by 19%, and the traceless dipoles of 6 defects in Si and diamond by 26%, with every clear sign right. Most of those levels' shifts are largely the band's own. No other host was checked, and so no oxide or nitride."], "members": [{"member": "Ag on a site of Zn", "HSE06": 17.4, "DD-r²SCAN": 16.7, "r²SCAN": 15.9}, {"member": "Li on a site of Zn", "HSE06": 7.8, "DD-r²SCAN": 7.6, "r²SCAN": 7.0}, {"member": "Na on a site of Zn", "note": "In the search this pair lay above its separated parts at every Fermi level, so it isn't bound, and would last only while they can't move.", "HSE06": 15.6, "DD-r²SCAN": 14.9, "r²SCAN": 14.4}], "agreement": {"margin": 0.7, "all methods": {"on_each_member's_sign": {"agree": 3, "disagree": 0}, "on_each_pair's_order": {"agree": 3, "disagree": 0}}, "DD-r²SCAN against HSE06": {"on_each_member's_sign": {"agree": 3, "disagree": 0}, "on_each_pair's_order": {"agree": 3, "disagree": 0}, "mean_difference": -0.533, "mean_absolute_difference_as_percent_of_the_mean_size": 3.9, "mean_absolute_difference_in_changes_between_members_as_percent_of_their_mean_size": 5.2}, "r²SCAN against HSE06": {"on_each_member's_sign": {"agree": 3, "disagree": 0}, "on_each_pair's_order": {"agree": 3, "disagree": 0}, "mean_difference": -1.17, "mean_absolute_difference_as_percent_of_the_mean_size": 8.6, "mean_absolute_difference_in_changes_between_members_as_percent_of_their_mean_size": 7.3}}}]}